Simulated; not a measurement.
{"film": "amorphous Ga–Zn oxide (Ga:Zn = 1:2)", "defect": "two H in an oxygen vacancy", "series": "Pairs of H in oxygen vacancies in amorphous Ga–Zn oxide (Ga:Zn = 1:2), from site to site", "method": "Plane-wave PAW DFT in our DFT code, at the one k-point (¼, ¼, ¼) and at the film's own fixed lattice. r²SCAN found the structures, with the middle of a smooth cutoff at 330 eV in the searches and then at 540 eV. HSE06, DD-PBE0 and HISS are single points at those structures, at 510 eV. DD-PBE0 has 1/ε∞ = 0.302 of exact exchange, by the film's calculated ε∞, and HISS is a double range-separated hybrid. An even number of electrons was relaxed without spin, and then tested for a lower magnetic state in r²SCAN, but in the hybrids only at saddles with a narrow gap. \"HSE06, relaxed\" is no single point, but has each structure converged again in HSE06. At each charge DFT relaxed starting structures about the site, and for a full shell that stayed there a learned potential proposed more. The lowest form at the site was taken, which needn't be the lowest in the cell. Where hops were searched, it then settled, step by step, into any lower minimum that it reaches with its electrons kept, either over less than 0.2 eV or, if that minimum is no hop away, by a way no higher than its lowest hop. Values are for the settled form unless they say otherwise. At charge 0 only forms with both H on metals were searched, and others may lie lower. At +2, which was searched less widely, the pair is H₂, or one H on metal with a hydroxyl near it. A hop moves an O or H by over 1.5 Å to another site, or changes what an H is bonded to. It keeps any trapped electrons at every minimum and saddle on its way, and in r²SCAN has a barrier back of at least 0.15 eV. Its barrier is r²SCAN's highest saddle over the start, with no zero-point energy or correction for images. Where it has several, those within 0.1 eV of that one were tested too, and some lower ones, as where its prefactor is large. Its rate adds the waiting time over any of them that lengthens the wait by a quarter or more in some method. An untested one may still be the slowest. A rate is along that one way, and counts no time in any minimum but the start. A hop's end may fall further. A single hop may be undone, so these aren't the activation energies of diffusion. Climbing-image nudged elastic bands (NEBs) ran towards the likeliest neighbouring minima. A saddle was sought at each hump, and any that converged was relaxed down both sides, until saddles, or NEBs with no hump, joined the two ends, or a few rounds had run. The lowest hops found are given, with each sort of end in turn. Rates are from harmonic transition-state theory with quantum modes and no thermal expansion, times Skodje and Truhlar's tunnelling factor for a parabolic barrier. A prefactor is one saddle's rate divided by exp(−barrier/kT), so it includes the zero-point energy, which the barrier leaves out. Every method's rate has r²SCAN's prefactor, in which any other mode within 15 cm⁻¹ of zero counts as 15. The modes are the whole cell's, at the lower cutoff. Structures and charges are r²SCAN's. In, Ga and Zn count as bonded to O within 2.65, 2.35 and 2.5 Å, and to H within 2.45, 2.2 and 2.25. A bond to O is broken or made if it passes that by 0.15 Å on both sides. Coordinates are in Å from the O, the vacant site, the H or the middle of two H.", "film's_making": "The film is modelled by 7 cubic, periodic and stoichiometric cells of 156 atoms, with no surface and no hydrogen of their own. A learned potential cooled each from a melt, at 30 K/ps from 1,900 to 700 K, at no pressure. Most compositions were cooled more slowly, but those like this one then tend to crystallise. 1 more of this film's cells was dropped for beginning to crystallise. r²SCAN relaxed the cells to zero pressure, though a cube keeps a shear stress of about 1 GPa, and aged them: it put a vacancy (neutral, and +2) or a proton at each O, or a hydride beside each metal atom, relaxed, undid that and relaxed again, and kept any form that was over 0.04 eV lower with no O–O or metal–metal bond. A wider search can still find lower ones. A sputtered or ALD film isn't made so, and its structure may differ.", "known_errors": "At 34 sites r²SCAN's search was repeated with twice the effort and another seed. Of their 50 lowest barriers, 37 stayed within 0.05 eV. The rest moved by a median of 24%, and three several-fold, mostly as the defect began in another form. At the full cutoff and with opposite finite differences, 12 hops' r²SCAN prefactors moved by 0.08 of a decade (root mean square; 20%), but the harmonic approximation itself wasn't tested. Converged again in cells eight times as large, in r²SCAN at the lower cutoff, 61 barriers moved by 0.10 eV (root mean square; 12% of their mean), and most where the defect rearranges the film widely. Nine more had saddles whose filled level lay over r²SCAN's conduction edge or within 0.3 eV of it, and at least four of those ionised. Even with their electrons kept at the defect, the nine fell by 25% on average (17% in HSE06 at those structures), and two by over 75%. At the same structures, 31 r²SCAN barriers differed in VASP by 0.05 eV (root mean square; 6%). Against the RPA at the same structures, 36 barriers of defects with H were on average 12% lower in r²SCAN, and 7 to 8% in HSE06 and DD-PBE0, while HISS's scattered by 12%. For 24 of bare vacancies, the root mean square difference was 5% in HSE06 and DD-PBE0, 10% in r²SCAN and 14% in HISS.", "lab_check": "We found no measured barrier or rate that is known to be this defect's, so these values are unchecked. Models of films' anneals and transistors' drift that were built on like calculations have missed their tests against measurements.", "cell": {"atoms": "Ga24 Zn48 O84", "side_Å": 12.67, "film's_density_g/cm³": 5.14}, "site": "cell 5, site 116 (Ga2Zn), an O that was chosen at random, apart from its cell's others", "charges": [{"charge": "0", "start": {"vacant_O_site_in_the_perfect_film": {"its_metals_(and_how_many_O_each_has)": "Ga at 1.86 Å (4 O), Ga at 1.88 Å (5 O), Zn at 1.96 Å (4 O)", "Bader_charge_e": -1.31, "electron's_potential_energy_over_the_mean_at_O_eV": -0.17}, "hydrogen_is": "two H on metals", "hydrogen": [{"nearest_O_Å": 2.752, "its_metals": "Ga at 1.63 Å (4 O), Zn at 1.77 Å (3 O)", "other_H_Å": 2.147, "Bader_charge_e": -0.44}, {"nearest_O_Å": 2.324, "its_metals": "Ga at 1.55 Å (3 O), Zn at 1.89 Å (3 O)", "other_H_Å": 2.147, "Bader_charge_e": -0.4}]}, "search": "61 relaxations at neighbouring places, 26 NEBs and 35 saddles", "ionising": "It can give electrons to the conduction band, as it becomes one H on metal and a hydroxyl. In r²SCAN the lowest such way found has its top 1.59 eV over the start. That is only an upper bound, and has no rate, since the band lies well over its true edge at this k-point.", "hops": [{"hop": "from two H on metals to one H on metal and a hydroxyl", "saddles_on_the_way": 1, "H_moves_Å": [1.95, 0.26], "film's_change": {"furthest_move": "Zn by 0.81 Å", "move_over_0.5_Å": "2 Zn and 1 Ga", "bonds_broken": "2 Zn–O", "bonds_made": "1 Ga–O"}, "saddle": {"its_unstable_mode_moves_most": "H", "hydrogen": [{"nearest_O_Å": 1.39, "next_O_Å": 2.67, "between_those_O_Å": 2.88, "nearest_O's_metals": "Ga at 1.91 Å (4 O), Zn at 2.05 Å (4 O), Zn at 2.07 Å (4 O)", "its_metals": "Zn at 1.83 Å (2 O), Ga at 2.08 Å (4 O)", "other_H_Å": 2.919, "Bader_charge_e": 0.03}, {"nearest_O_Å": 2.409, "its_metals": "Ga at 1.58 Å (3 O), Zn at 1.88 Å (2 O)", "other_H_Å": 2.919, "Bader_charge_e": -0.41}], "atoms_within_3.5_Å_of_the_moving_H_xyz": "H 0.00 0.00 0.00; O 0.18 -1.34 0.34; Zn 0.66 1.50 -0.81; Ga -1.37 1.33 0.84; Zn 0.26 -0.65 2.27; Zn -1.77 -1.61 -0.30; O -2.46 -0.38 0.97; O -0.52 1.15 2.47; Ga 1.28 -2.42 -0.79; O 2.18 0.69 -1.73; H -0.79 2.13 -1.83", "imaginary_wavenumber_cm⁻¹": 1191}, "end": {"hydrogen_is": "one H on metal and a hydroxyl", "hydrogen": [{"nearest_O_Å": 0.978, "next_O_Å": 2.68, "between_those_O_Å": 3.08, "nearest_O's_metals": "Ga at 1.92 Å (4 O), Zn at 2.03 Å (4 O)", "other_H_Å": 3.915, "Bader_charge_e": 0.53}, {"nearest_O_Å": 2.315, "its_metals": "Ga at 1.53 Å (3 O)", "other_H_Å": 3.915, "Bader_charge_e": -0.36}], "trapped_electrons": {"of_the_highest_filled_level": "Zn with 2 O has 14% (and gains 0.59 e), Ga with 4 O has 11% (and gains 0.60 e)", "closest_of_those_metals": "Zn–Ga at 2.46 Å, against 2.73 in the perfect film"}}, "end_over_the_start_eV": {"r²SCAN": 0.59, "HSE06": 0.58, "DD-PBE0": 0.63, "HISS": 0.74, "HSE06, relaxed": 0.57}, "barrier_eV": {"r²SCAN": 1.2, "HSE06": 1.26, "DD-PBE0": 1.34, "HISS": 1.48, "HSE06, relaxed": 1.26}, "barrier's_range_across_methods": {"eV": 0.28, "percent_of_their_mean": 21}, "zero-point_change_eV": -0.08, "rates": {"100 °C": {"prefactor_THz": 120.0, "log10_of_the_rate_per_second": {"r²SCAN": -2.2, "HSE06": -3.0, "DD-PBE0": -4.0, "HISS": -5.9, "HSE06, relaxed": -3.0}, "range_in_decades": 3.7, "H's_rate_over_D's": 4.0}, "250 °C": {"prefactor_THz": 37.0, "log10_of_the_rate_per_second": {"r²SCAN": 2.0, "HSE06": 1.4, "DD-PBE0": 0.7, "HISS": -0.7, "HSE06, relaxed": 1.4}, "range_in_decades": 2.7, "H's_rate_over_D's": 2.3}, "400 °C": {"prefactor_THz": 24.0, "log10_of_the_rate_per_second": {"r²SCAN": 4.4, "HSE06": 3.9, "DD-PBE0": 3.3, "HISS": 2.3, "HSE06, relaxed": 3.9}, "range_in_decades": 2.1, "H's_rate_over_D's": 1.9}}}, {"hop": "from two H on metals to one H on metal and a hydroxyl", "saddles_on_the_way": 1, "H_moves_Å": [2.21, 1.26], "film's_change": {"furthest_move": "Zn by 1.07 Å", "move_over_0.5_Å": "1 Zn", "bonds_broken": "1 Zn–O"}, "saddle": {"its_unstable_mode_moves_most": "H", "hydrogen": [{"nearest_O_Å": 2.663, "its_metals": "Zn at 1.97 Å (2 O)", "other_H_Å": 0.882, "Bader_charge_e": 0.03}, {"nearest_O_Å": 2.249, "its_metals": "Ga at 1.70 Å (3 O)", "other_H_Å": 0.882, "Bader_charge_e": -0.21}], "atoms_within_3.5_Å_of_the_moving_H_xyz": "H 0.00 0.00 0.00; H -0.25 0.57 -0.63; Zn 1.73 -0.53 0.77; Ga -0.40 -0.45 2.14; Ga -0.33 0.09 -2.25; O 0.66 2.57 -0.18; O 0.71 -1.42 -2.50; O -2.09 -0.34 -2.19; O 0.04 1.69 2.61; O -2.11 0.28 2.29; O 2.30 1.02 -1.88; Ga 1.29 2.45 1.55; O 2.71 1.20 1.55; O 3.15 -1.23 -0.32; O -1.46 -2.19 2.27", "imaginary_wavenumber_cm⁻¹": 228}, "end": {"hydrogen_is": "one H on metal and a hydroxyl", "hydrogen": [{"nearest_O_Å": 2.324, "its_metals": "Ga at 1.55 Å (3 O)", "other_H_Å": 1.334, "Bader_charge_e": -0.43}, {"nearest_O_Å": 0.993, "next_O_Å": 2.69, "between_those_O_Å": 2.96, "nearest_O's_metals": "Ga at 1.92 Å (4 O), Ga at 1.93 Å (4 O)", "other_H_Å": 1.334, "Bader_charge_e": 0.58}], "trapped_electrons": {"of_the_highest_filled_level": "Zn with 2 O has 16% (and gains 0.63 e), Ga with 4 O has 11% (and gains 0.57 e), Zn with 5 O has 4% (and gains -0.02 e)", "closest_of_those_metals": "Zn–Ga at 2.43 Å, against 2.73 in the perfect film"}}, "end_over_the_start_eV": {"r²SCAN": 0.29, "HSE06": 0.24, "DD-PBE0": 0.28, "HISS": 0.33, "HSE06, relaxed": 0.24}, "barrier_eV": {"r²SCAN": 1.25, "HSE06": 1.36, "DD-PBE0": 1.45, "HISS": 1.57, "HSE06, relaxed": 1.36}, "barrier's_range_across_methods": {"eV": 0.33, "percent_of_their_mean": 24}, "zero-point_change_eV": -0.06, "rates": {"100 °C": {"prefactor_THz": 120.0, "log10_of_the_rate_per_second": {"r²SCAN": -2.7, "HSE06": -4.2, "DD-PBE0": -5.5, "HISS": -7.2, "HSE06, relaxed": -4.3}, "range_in_decades": 4.5, "H's_rate_over_D's": 1.3}, "250 °C": {"prefactor_THz": 100.0, "log10_of_the_rate_per_second": {"r²SCAN": 2.0, "HSE06": 1.0, "DD-PBE0": 0.1, "HISS": -1.2, "HSE06, relaxed": 0.9}, "range_in_decades": 3.2, "H's_rate_over_D's": 1.2}, "400 °C": {"prefactor_THz": 96.0, "log10_of_the_rate_per_second": {"r²SCAN": 4.7, "HSE06": 3.8, "DD-PBE0": 3.1, "HISS": 2.2, "HSE06, relaxed": 3.8}, "range_in_decades": 2.5, "H's_rate_over_D's": 1.2}}}, {"hop": "from two H on metals to H₂", "saddles_on_the_way": 3, "H_moves_Å": [4.2, 2.66], "film's_change": {"furthest_move": "O by 1.58 Å", "move_over_0.5_Å": "2 O, 1 Zn and 1 Ga", "bonds_broken": "4 Zn–O", "bonds_made": "1 Zn–O"}, "saddle": {"its_unstable_mode_moves_most": "H", "hydrogen": [{"nearest_O_Å": 2.395, "its_metals": "Ga at 1.69 Å (4 O)", "other_H_Å": 0.922, "Bader_charge_e": -0.28}, {"nearest_O_Å": 2.522, "its_metals": "Ga at 1.89 Å (3 O), Ga at 2.11 Å (4 O), Zn at 2.12 Å (3 O)", "other_H_Å": 0.922, "Bader_charge_e": 0.01}], "atoms_within_3.5_Å_of_the_moving_H_xyz": "H 0.00 0.00 0.00; H -0.79 -0.08 0.47; Ga 0.43 0.18 -1.83; Ga -0.30 -0.33 2.06; Zn 2.10 -0.17 0.22; O -1.49 -0.11 -2.03; O 1.47 -0.74 2.04; O 1.06 2.66 -0.27; Zn -2.23 -1.68 -1.12; O 0.35 1.66 2.49; O 1.26 -1.37 -2.59; O -1.93 0.41 2.51; O -1.16 -2.06 2.28; Ga 1.64 2.50 1.46; O -0.96 -3.09 -0.80", "imaginary_wavenumber_cm⁻¹": 472}, "end": {"hydrogen_is": "H₂", "hydrogen": [{"nearest_O_Å": 2.45, "other_H_Å": 0.743, "Bader_charge_e": -0.01}, {"nearest_O_Å": 2.395, "other_H_Å": 0.743, "Bader_charge_e": 0.0}], "trapped_electrons": {"of_the_highest_filled_level": "Ga with 3 O has 18% (and gains 0.62 e), Zn with 3 O has 16% (and gains 0.44 e), Ga with 4 O has 6% (and gains 0.25 e)", "closest_of_those_metals": "Zn–Ga at 2.63 Å, against 2.73 in the perfect film"}}, "end_over_the_start_eV": {"r²SCAN": 0.65, "HSE06": 0.71, "DD-PBE0": 0.81, "HISS": 0.94, "HSE06, relaxed": 0.71}, "barrier_eV": {"r²SCAN": 1.47, "HSE06": 1.54, "DD-PBE0": 1.63, "HISS": 1.74, "HSE06, relaxed": 1.54}, "barrier's_range_across_methods": {"eV": 0.27, "percent_of_their_mean": 17}, "zero-point_change_eV": -0.03, "rates": {"100 °C": {"prefactor_THz": 5.5, "log10_of_the_rate_per_second": {"r²SCAN": -7.1, "HSE06": -8.0, "DD-PBE0": -9.3, "HISS": -10.8, "HSE06, relaxed": -8.0}, "range_in_decades": 3.7, "H's_rate_over_D's": 1.5}, "250 °C": {"prefactor_THz": 4.5, "log10_of_the_rate_per_second": {"r²SCAN": -1.5, "HSE06": -2.1, "DD-PBE0": -3.1, "HISS": -4.1, "HSE06, relaxed": -2.2}, "range_in_decades": 2.6, "H's_rate_over_D's": 1.4}, "400 °C": {"prefactor_THz": 4.2, "log10_of_the_rate_per_second": {"r²SCAN": 1.6, "HSE06": 1.1, "DD-PBE0": 0.4, "HISS": -0.4, "HSE06, relaxed": 1.1}, "range_in_decades": 2.0, "H's_rate_over_D's": 1.4}}}]}], "note_on_the_runs": "A run of rough relaxations has up to four, with the time of all and the steps of the longest.", "run_times": ["rough r²SCAN relaxations of a search, in our DFT code, 16 runs (157 atoms): 391 to 2,802 s each on 4 vCPUs (AMD EPYC, Intel Xeon).", "rough r²SCAN bands, with their saddles and descents, in our DFT code, 26 runs (157 atoms): 500 to 5,867 s each on 4 vCPUs (AMD EPYC, Intel Xeon).", "r²SCAN saddle search and single point, in our DFT code, 4 runs (157 atoms): 224 to 227 s each on 8 vCPUs (AMD EPYC).", "single points in HSE06, DD-PBE0, HISS, with the search for lower states, in our DFT code, 6 runs (157 atoms): 37 to 65 s each on one H100.", "HSE06 saddle search and single point, in our DFT code (157 atoms): 526 s on 16 vCPUs (AMD EPYC 9R45).", "r²SCAN relaxation and single point, in our DFT code, 3 runs (157 atoms): 128 to 164 s each on 8 vCPUs (AMD EPYC).", "HSE06 relaxation and single point, in our DFT code, 3 runs (157 atoms): 21 to 27 s each on one H100.", "the whole cell's rough r²SCAN force constants, by finite differences, in our DFT code, 3 runs (157 atoms): 152 to 197 s each on one H100.", "HSE06 saddle search and single point, in our DFT code, 2 runs (157 atoms): 24 to 29 s each on one H100.", "the whole cell's rough r²SCAN force constants, by finite differences, in our DFT code (157 atoms): 6,532 s on 16 vCPUs (AMD EPYC 9755)."]}